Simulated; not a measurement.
{"step": "cyclo[C(CHC)CHCHCHCH]* → CHCHCHCHCCHC*", "face": "Rh(111)", "method": "r²SCAN+rVV10 single points in two plane-wave PAW programs, our DFT code and VASP 6.6.1 (at 600 eV, mostly on its GW or hard potentials, with real-space projectors and from a rough start in RPBE), on a saddle and the minima on its two sides, as rev-vdW-DF2 made them from a learned potential's path. They share the slab of 64 atoms, the k-mesh and the smearing. Both values are without spin, so that they can be compared. rev-vdW-DF2 found no moment at the saddle, though r²SCAN may have a lower, magnetic state. The minima needn't be the lowest states of the reactants and products, and a star marks what is adsorbed. This tests the programs, and says nothing of the functional's own error.", "bonded": {"before": "C to 3 Rh; C to 1 Rh (×6)", "top": "C to 3 Rh; C to 1 Rh (×5); C to 2 Rh", "after": "C to 3 Rh; C to 1 Rh (×4); C to 2 Rh (×2)"}, "top_above_the_minimum_before_it_eV": {"our DFT code": 1.163, "VASP": 1.163, "difference": "0.000 eV, 0.0% of their mean size"}, "top_above_the_minimum_after_it_eV": {"our DFT code": 0.954, "VASP": 0.954, "difference": "0.000 eV, 0.0% of their mean size"}, "run_times": ["r²SCAN+rVV10 single point on a slab in our DFT code, with a search for lower electronic states, 3 runs (76 atoms): 129 to 185 s each on 16 vCPUs (AMD EPYC, Intel Xeon)."]}